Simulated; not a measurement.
{"material": "R-3m NaYS₂(0001) on Fdd2 PtF₄(110)", "family": "junctions of semiconductors and insulators", "design": {"substrate": "PtF4", "film": "NaYS2", "fit": 1}, "method": "One abrupt interface between two stoichiometric slabs in vacuum, at 0 K, with the film strained to the substrate. Indices are on the axes of each space group's standard setting. Each crystal was relaxed beforehand in r²SCAN+rVV10 in VASP. The learned potential PET-MAD ranked its faces and endings, and with D3 chose the arrangement, and but for magnetic metals and some other magnets set the film's thinning and inner displacements and each slab's far face, which DFT holds as they are. r²SCAN+rVV10 in our DFT code (PAW, 480 eV, dipole correction) relaxed up to 6 Å on each side of the interface, and the same atoms of each slab alone, for up to three pairs of endings. The values are those of the pair with the highest work of separation less the cost of its two cuts, which is the potential's less what the bare slabs gain in DFT. Band edges are those of the unstrained bulk crystals in HSE06, plus any spin–orbit shift from r²SCAN in VASP, lined up by the atoms' potentials in each slab's middle, and followed to the interface along any field there.", "check_against_measurements": {"summary": "The valence offsets were compared with published measurements on 103 pairs, whatever face was measured, and the conduction offsets on 40, many of them derived from measured gaps. They were 0.91 and 0.93 eV off (root mean square). Half of the valence offsets were within 0.38 eV, but 19 missed by over 1 eV, and the worst by 3.9 eV. Sorted afterwards, those with a face that is said to be made neutral by a partly filled plane, or with a warning of a field, did no better than predicting no change, and those with a gap of over 6 eV were about 1.2 eV off. The work and the dipole are unchecked. About a fifth of the library was added after this comparison: most of its magnets, ordered alloys and semimetals, every crystal of over 24 atoms, and those with Pr, Nd or a noble gas.", "properties": {"valence offset": {"bar": "missed, with a mean error in a change of 0.92 eV, against a bar of 0.35 and 1.76 for predicting no change", "least_change_taken_as_resolved": "0.95 eV"}, "conduction offset": {"bar": "missed, with a mean error in a change of 0.70 eV, against a bar of 0.35 and 1.42 for predicting no change", "least_change_taken_as_resolved": "0.95 eV"}}}, "known_limit": "Our DFT code often warns that a k-mesh, which is shifted off Γ, lacks the crystal's symmetry. For 107 bulk crystals with that warning, the HSE06 gaps were within 0.1 eV of VASP's. Its effect on the slabs is untested.", "warnings": ["Nothing tests how far the two crystals would react in time, or whether this interface could be grown. Other faces, endings or oxygen contents can give very different values."], "caution": "Some of these results are doubtful; see the notes after them.", "substrate": {"formula": "PtF4", "space_group": "Fdd2", "lattice_lengths_A": [9.236, 9.595, 5.534], "face": "(110)", "cells_in_the_ending": 1, "outer_planes_before_relaxing": "F, F at 0.6 Å, Pt₂F₂ at 1.8 Å, F₂ at 2.2 Å (the cut goes through a plane of F₂, and leaves it partly filled, with F)", "on_the_relaxed_bare_face": "each element's outermost atom lies at a depth of 0.0 Å for F and 1.9 Å for Pt", "hse06_gap_eV": 3.3, "r2scan_rvv10_gap_without_spin_orbit_coupling_eV": 1.82, "spin_orbit_coupling_included": true, "bare_ionisation_energy_eV": 9.99, "bare_electron_affinity_eV": 6.69}, "film": {"formula": "NaYS2", "space_group": "R-3m", "lattice_lengths_A": [3.959, 3.959, 19.667], "face": "(0001)", "cells_in_the_ending": 2, "outer_planes_before_relaxing": "Na, S₂ at 1.8 Å", "on_the_relaxed_bare_face": "each element's outermost atom lies at a depth of 0.0 Å for Na, 1.3 Å for S and 2.9 Å for Y", "note": "The lattice lengths are the unstrained crystal's, and the bare levels the strained film's.", "hse06_gap_eV": 3.18, "r2scan_rvv10_gap_without_spin_orbit_coupling_eV": 2.63, "spin_orbit_coupling_included": true, "bare_ionisation_energy_eV": 3.93, "bare_electron_affinity_eV": 0.75}, "fit": "8 cells of NaYS₂(0001) on 3 of PtF₄(110), with [1-100] along [1-10], in 110.5 Å² and 276 atoms; the film is strained by +4.8% and −2.9% in the plane and −0.4% along its normal", "values": {"valence_offset_eV": 0.75, "conduction_offset_eV": 0.63, "work_of_separation_J_per_m2": 1.01, "shortest_distance_across_A": 2.23, "interface_dipole_eV": -5.31, "alignment": "staggered (type II), with the lower conduction edge in PtF₄ and the higher valence edge in NaYS₂"}, "standard_errors": {}, "definitions": {"valence_offset_eV": "The film's valence edge less the substrate's.", "conduction_offset_eV": "The film's conduction edge less the substrate's.", "work_of_separation_J_per_m2": "The energy to part the interface into two relaxed slabs, with the film still strained.", "shortest_distance_across_A": "The shortest distance between an atom of the substrate and one of the film.", "interface_dipole_eV": "How far joining raises the film's levels against the substrate's, from where a common vacuum level puts them."}, "search": ["the learned potential PET-MAD, with D3's dispersion, relaxed 32 placings, and has a work of separation of 1.28 J/m² for this one", "PtF₄ ends, before relaxing and in one cell of its face, in F, F at 0.6 Å, Pt₂F₂ at 1.8 Å, F₂ at 2.2 Å (the cut goes through a plane of F₂, and leaves it partly filled, with F)", "NaYS₂(0001) is made neutral by a partly filled outer plane, and ends, before relaxing and in 2 cells of its face, in Na, S₂ at 1.8 Å"], "other_endings": [], "bonding": "shortest distance across 2.23 Å (Na–F, the film's atom first); contacts within 1.17 times their covalent radii and 0.7 Å of both atoms' shortest: Na–F 12.7 per nm² at 2.23–2.50 Å", "structure": {"cell_A": [[0.0, 6.659, 0.0], [-16.601, 0.0, 0.0], [0.0, 0.0, 53.76]], "symbols": "F F F F Pt Pt F F F F F F F F Pt Pt F F F F F F F F Pt Pt F F F F F F F F Pt Pt F F F F F F F F Pt Pt F F F F F F F F Pt Pt F F F F F F F F Pt Pt F F F F F F F F Pt Pt F F F F F F F F Pt Pt F F F F F F F F Pt Pt F F F F F F F F Pt Pt F F F F F F F F Pt Pt F F F F F F F F Pt Pt F F F F F F F F Pt Pt F F F F F F F F Pt Pt F F F F F F F F Pt Pt F F F F F F F F Pt Pt F F F F F F F F Pt Pt F F F F Na S S Y Y S S Na Na S S Y Y S S Na Na S S Y Y S S Na Na S S Y Y S S Na Na S S Y Y S S Na Na S S Y Y S S Na Na S S Y Y S S Na Na S S Y Y S S Na Na S S Y Y S S Na Na S S Y Y S S Na Na S S Y Y S S Na Na S S Y Y S S Na", "substrate_atoms": 180, "positions_from_the_learned_potential_A": [[-6.94, 5.76, 6.63], [-7.83, 2.82, 6.7], [-5.64, 0.72, 8.31], [-8.38, 0.7, 8.24], [-8.3, 2.65, 8.47], [-6.9, 6.0, 8.49], [-8.37, 4.6, 8.67], [-5.62, 4.63, 8.68], [-7.22, 2.45, 10.01], [-9.69, 2.5, 10.01], [-6.97, 6.28, 10.5], [-9.8, 6.31, 10.57], [-8.42, 4.17, 11.72], [-5.62, 4.18, 11.66], [-5.55, 6.12, 11.92], [-9.68, 2.81, 11.94], [-5.63, 1.42, 12.15], [-8.41, 1.46, 12.23], [-9.82, 5.94, 13.31], [-7.04, 5.94, 13.32], [-9.8, 3.15, 13.87], [-7.05, 3.16, 13.88], [-5.67, 0.99, 15.0], [-8.42, 1.0, 15.0], [-8.33, 2.95, 15.26], [-6.95, 6.28, 15.26], [-8.42, 4.9, 15.52], [-5.67, 4.91, 15.52], [-7.05, 2.74, 16.64], [-9.8, 2.74, 16.65], [-7.04, 6.61, 17.2], [-9.82, 6.62, 17.21], [-8.44, 4.44, 18.32], [-5.65, 4.45, 18.33], [-5.56, 6.4, 18.59], [-9.71, 3.08, 18.59], [-5.65, 1.7, 18.85], [-8.44, 1.71, 18.85], [-9.82, 6.19, 19.96], [-7.04, 6.2, 19.97], [-9.8, 3.41, 20.53], [-7.05, 3.41, 20.54], [-5.63, 1.28, 21.71], [-8.39, 1.32, 21.68], [-8.31, 3.27, 21.92], [-6.93, 6.6, 21.94], [-8.4, 5.21, 22.17], [-5.63, 5.28, 22.2], [-7.02, 3.14, 23.28], [-9.69, 3.15, 23.39], [-6.94, 0.27, 23.8], [-9.75, 0.22, 23.85], [-8.13, 4.77, 25.27], [-5.22, 5.38, 25.31], [-5.12, 0.7, 25.53], [-9.46, 3.44, 25.34], [-5.22, 2.71, 25.73], [-8.14, 2.08, 25.6], [-11.78, 0.06, 27.11], [-9.43, 3.6, 27.26], [-1.41, 5.76, 6.63], [-2.29, 2.82, 6.7], [-0.11, 0.72, 8.31], [-2.84, 0.7, 8.24], [-2.76, 2.65, 8.47], [-1.37, 6.0, 8.49], [-2.84, 4.6, 8.67], [-0.09, 4.63, 8.68], [-1.69, 2.45, 10.01], [-4.15, 2.5, 10.01], [-1.44, 6.28, 10.5], [-4.26, 6.31, 10.57], [-2.88, 4.17, 11.72], [-0.09, 4.18, 11.66], [-0.02, 6.12, 11.92], [-4.15, 2.81, 11.94], [-0.09, 1.42, 12.15], [-2.87, 1.46, 12.23], [-4.29, 5.94, 13.31], [-1.5, 5.94, 13.32], [-4.27, 3.15, 13.87], [-1.52, 3.16, 13.88], [-0.14, 0.99, 15.0], [-2.89, 1.0, 15.0], [-2.8, 2.95, 15.26], [-1.41, 6.28, 15.26], [-2.89, 4.9, 15.52], [-0.14, 4.91, 15.52], [-1.52, 2.74, 16.64], [-4.27, 2.74, 16.65], [-1.5, 6.61, 17.2], [-4.29, 6.62, 17.21], [-2.9, 4.44, 18.32], [-0.12, 4.45, 18.33], [-0.03, 6.4, 18.59], [-4.18, 3.08, 18.59], [-0.12, 1.7, 18.85], [-2.9, 1.71, 18.85], [-4.29, 6.19, 19.96], [-1.5, 6.2, 19.97], [-4.27, 3.41, 20.53], [-1.52, 3.41, 20.54], [-0.04, 1.29, 21.63], [-2.83, 1.38, 21.66], [-2.79, 3.34, 21.94], [-1.37, 6.63, 21.86], [-2.86, 5.29, 22.18], [-0.08, 5.29, 22.18], [-1.48, 3.2, 23.27], [-4.04, 3.48, 23.55], [-1.3, 0.33, 23.76], [-3.98, 0.72, 24.03], [-2.33, 5.55, 25.68], [-0.23, 4.15, 25.03], [-0.35, 6.14, 25.3], [-3.75, 4.04, 25.51], [-0.25, 1.45, 25.7], [-2.47, 2.67, 25.86], [-6.24, 0.66, 27.09], [-3.72, 4.34, 27.39], [-12.48, 5.76, 6.63], [-13.36, 2.82, 6.7], [-11.18, 0.72, 8.31], [-13.91, 0.7, 8.24], [-13.83, 2.65, 8.47], [-12.44, 6.0, 8.49], [-13.9, 4.6, 8.67], [-11.16, 4.63, 8.68], [-12.76, 2.45, 10.01], [-15.22, 2.5, 10.01], [-12.5, 6.28, 10.5], [-15.33, 6.31, 10.57], [-13.95, 4.17, 11.72], [-11.16, 4.18, 11.66], [-11.09, 6.12, 11.92], [-15.21, 2.81, 11.94], [-11.16, 1.42, 12.15], [-13.94, 1.46, 12.23], [-15.36, 5.94, 13.31], [-12.57, 5.94, 13.32], [-15.34, 3.15, 13.87], [-12.59, 3.16, 13.88], [-11.2, 0.99, 15.0], [-13.95, 1.0, 15.0], [-13.86, 2.95, 15.26], [-12.48, 6.28, 15.26], [-13.95, 4.9, 15.52], [-11.2, 4.91, 15.52], [-12.59, 2.74, 16.64], [-15.34, 2.74, 16.65], [-12.57, 6.61, 17.2], [-15.36, 6.62, 17.21], [-13.97, 4.44, 18.32], [-11.19, 4.45, 18.33], [-11.1, 6.4, 18.59], [-15.25, 3.08, 18.59], [-11.19, 1.7, 18.85], [-13.97, 1.71, 18.85], [-15.36, 6.19, 19.96], [-12.57, 6.2, 19.97], [-15.34, 3.41, 20.53], [-12.59, 3.41, 20.54], [-11.23, 1.19, 21.69], [-13.95, 1.2, 21.65], [-13.84, 3.14, 21.94], [-12.49, 6.48, 21.94], [-13.94, 5.08, 22.25], [-11.19, 5.16, 22.22], [-12.57, 2.97, 23.31], [-15.18, 2.72, 23.47], [-12.59, 0.11, 23.81], [-15.17, 6.51, 24.76], [-13.99, 4.21, 25.58], [-10.92, 4.78, 25.22], [-10.76, 0.1, 25.43], [-15.31, 2.86, 25.48], [-10.94, 2.1, 25.6], [-13.92, 1.66, 26.04], [-16.23, 5.66, 27.01], [-15.67, 3.02, 27.36], [-10.99, 2.78, 47.13], [-10.99, 0.53, 45.73], [-8.92, 3.85, 45.79], [-11.0, 4.96, 44.27], [-8.92, 1.59, 44.24], [-10.99, 2.7, 42.76], [-8.92, 5.99, 42.76], [-8.92, 3.79, 40.99], [-10.99, 0.46, 40.99], [-8.92, 1.59, 39.23], [-10.99, 4.92, 39.23], [-8.92, 6.01, 37.72], [-10.99, 2.68, 37.72], [-8.92, 3.76, 36.22], [-10.99, 0.43, 36.22], [-10.99, 4.9, 34.46], [-8.92, 1.57, 34.46], [-10.99, 2.62, 32.78], [-8.91, 5.97, 32.74], [-11.0, 0.36, 31.18], [-8.93, 3.71, 31.17], [-11.05, 4.73, 29.82], [-8.95, 1.44, 29.75], [-11.38, 2.34, 27.85], [-15.14, 2.78, 47.13], [-15.14, 0.53, 45.73], [-13.07, 3.85, 45.79], [-15.15, 4.96, 44.27], [-13.07, 1.59, 44.24], [-15.14, 2.7, 42.76], [-13.07, 5.99, 42.76], [-13.07, 3.79, 40.99], [-15.14, 0.46, 40.99], [-13.07, 1.59, 39.23], [-15.14, 4.92, 39.23], [-13.07, 6.01, 37.72], [-15.14, 2.68, 37.72], [-13.07, 3.76, 36.22], [-15.14, 0.43, 36.22], [-15.14, 4.9, 34.46], [-13.07, 1.57, 34.46], [-15.13, 2.62, 32.84], [-13.07, 5.98, 32.79], [-15.16, 0.4, 31.2], [-13.08, 3.72, 31.24], [-15.16, 4.78, 29.87], [-13.09, 1.45, 29.82], [-13.95, 6.13, 26.92], [-2.69, 2.78, 47.13], [-2.69, 0.53, 45.73], [-0.62, 3.85, 45.79], [-2.7, 4.96, 44.27], [-0.62, 1.59, 44.24], [-2.69, 2.7, 42.76], [-0.62, 5.99, 42.76], [-0.62, 3.79, 40.99], [-2.69, 0.46, 40.99], [-0.62, 1.59, 39.23], [-2.69, 4.92, 39.23], [-0.62, 6.01, 37.72], [-2.69, 2.68, 37.72], [-0.62, 3.76, 36.22], [-2.69, 0.43, 36.22], [-2.69, 4.9, 34.46], [-0.62, 1.57, 34.46], [-2.71, 2.64, 32.81], [-0.62, 6.0, 32.81], [-2.7, 0.42, 31.19], [-0.58, 3.73, 31.31], [-2.61, 4.77, 29.92], [-0.62, 1.5, 29.84], [-1.33, 3.37, 27.7], [-6.84, 2.78, 47.13], [-6.84, 0.53, 45.73], [-4.77, 3.85, 45.79], [-6.85, 4.96, 44.27], [-4.77, 1.59, 44.24], [-6.84, 2.7, 42.76], [-4.77, 5.99, 42.76], [-4.77, 3.79, 40.99], [-6.84, 0.46, 40.99], [-4.77, 1.59, 39.23], [-6.84, 4.92, 39.23], [-4.77, 6.01, 37.72], [-6.84, 2.68, 37.72], [-4.77, 3.76, 36.22], [-6.84, 0.43, 36.22], [-6.84, 4.9, 34.46], [-4.77, 1.57, 34.46], [-6.85, 2.61, 32.74], [-4.79, 5.97, 32.75], [-6.84, 0.38, 31.1], [-4.77, 3.72, 31.17], [-6.85, 4.73, 29.77], [-4.74, 1.46, 29.79], [-7.16, 2.7, 27.58]], "relaxed_positions_A": [[-6.94, 5.76, 6.63], [-7.83, 2.82, 6.7], [-5.64, 0.72, 8.31], [-8.38, 0.7, 8.24], [-8.3, 2.65, 8.47], [-6.9, 6.0, 8.49], [-8.37, 4.6, 8.67], [-5.62, 4.63, 8.68], [-7.22, 2.45, 10.01], [-9.69, 2.5, 10.01], [-6.97, 6.28, 10.5], [-9.8, 6.31, 10.57], [-8.42, 4.17, 11.72], [-5.62, 4.18, 11.66], [-5.55, 6.12, 11.92], [-9.68, 2.81, 11.94], [-5.63, 1.42, 12.15], [-8.41, 1.46, 12.23], [-9.82, 5.94, 13.31], [-7.04, 5.94, 13.32], [-9.8, 3.15, 13.87], [-7.05, 3.16, 13.88], [-5.67, 0.99, 15.0], [-8.42, 1.0, 15.0], [-8.33, 2.95, 15.26], [-6.95, 6.28, 15.26], [-8.42, 4.9, 15.52], [-5.67, 4.91, 15.52], [-7.05, 2.74, 16.64], [-9.8, 2.74, 16.65], [-7.04, 6.61, 17.2], [-9.82, 6.62, 17.21], [-8.44, 4.44, 18.32], [-5.65, 4.45, 18.33], [-5.56, 6.4, 18.59], [-9.71, 3.08, 18.59], [-5.65, 1.7, 18.85], [-8.44, 1.71, 18.85], [-9.82, 6.19, 19.96], [-7.04, 6.2, 19.97], [-9.8, 3.41, 20.53], [-7.05, 3.41, 20.54], [-5.65, 1.29, 21.67], [-8.39, 1.32, 21.67], [-8.3, 3.27, 21.92], [-6.93, 6.6, 21.93], [-8.39, 5.22, 22.18], [-5.63, 5.28, 22.2], [-7.02, 3.13, 23.29], [-9.66, 3.17, 23.42], [-6.95, 0.3, 23.79], [-9.65, 0.25, 23.88], [-8.06, 4.81, 25.24], [-5.2, 5.37, 25.23], [-5.09, 0.68, 25.45], [-9.37, 3.45, 25.36], [-5.18, 2.66, 25.7], [-8.07, 2.08, 25.61], [-11.73, 0.07, 27.08], [-9.3, 3.62, 27.28], [-1.41, 5.76, 6.63], [-2.29, 2.82, 6.7], [-0.11, 0.72, 8.31], [-2.84, 0.7, 8.24], [-2.76, 2.65, 8.47], [-1.37, 6.0, 8.49], [-2.84, 4.6, 8.67], [-0.09, 4.63, 8.68], [-1.69, 2.45, 10.01], [-4.15, 2.5, 10.01], [-1.44, 6.28, 10.5], [-4.26, 6.31, 10.57], [-2.88, 4.17, 11.72], [-0.09, 4.18, 11.66], [-0.02, 6.12, 11.92], [-4.15, 2.81, 11.94], [-0.09, 1.42, 12.15], [-2.87, 1.46, 12.23], [-4.29, 5.94, 13.31], [-1.5, 5.94, 13.32], [-4.27, 3.15, 13.87], [-1.52, 3.16, 13.88], [-0.14, 0.99, 15.0], [-2.89, 1.0, 15.0], [-2.8, 2.95, 15.26], [-1.41, 6.28, 15.26], [-2.89, 4.9, 15.52], [-0.14, 4.91, 15.52], [-1.52, 2.74, 16.64], [-4.27, 2.74, 16.65], [-1.5, 6.61, 17.2], [-4.29, 6.62, 17.21], [-2.9, 4.44, 18.32], [-0.12, 4.45, 18.33], [-0.03, 6.4, 18.59], [-4.18, 3.08, 18.59], [-0.12, 1.7, 18.85], [-2.9, 1.71, 18.85], [-4.29, 6.19, 19.96], [-1.5, 6.2, 19.97], [-4.27, 3.41, 20.53], [-1.52, 3.41, 20.54], [-0.1, 1.27, 21.62], [-2.85, 1.36, 21.61], [-2.8, 3.3, 21.92], [-1.41, 6.61, 21.86], [-2.87, 5.25, 22.18], [-0.14, 5.27, 22.23], [-1.51, 3.09, 23.26], [-4.05, 3.44, 23.51], [-1.42, 0.31, 23.76], [-3.97, 0.69, 23.94], [-2.28, 5.57, 25.75], [-0.29, 4.21, 24.91], [-0.37, 6.16, 25.23], [-3.74, 4.02, 25.46], [-0.31, 1.45, 25.64], [-2.46, 2.65, 25.83], [-6.16, 0.62, 27.04], [-3.7, 4.31, 27.35], [-12.48, 5.76, 6.63], [-13.36, 2.82, 6.7], [-11.18, 0.72, 8.31], [-13.91, 0.7, 8.24], [-13.83, 2.65, 8.47], [-12.44, 6.0, 8.49], [-13.9, 4.6, 8.67], [-11.16, 4.63, 8.68], [-12.76, 2.45, 10.01], [-15.22, 2.5, 10.01], [-12.5, 6.28, 10.5], [-15.33, 6.31, 10.57], [-13.95, 4.17, 11.72], [-11.16, 4.18, 11.66], [-11.09, 6.12, 11.92], [-15.21, 2.81, 11.94], [-11.16, 1.42, 12.15], [-13.94, 1.46, 12.23], [-15.36, 5.94, 13.31], [-12.57, 5.94, 13.32], [-15.34, 3.15, 13.87], [-12.59, 3.16, 13.88], [-11.2, 0.99, 15.0], [-13.95, 1.0, 15.0], [-13.86, 2.95, 15.26], [-12.48, 6.28, 15.26], [-13.95, 4.9, 15.52], [-11.2, 4.91, 15.52], [-12.59, 2.74, 16.64], [-15.34, 2.74, 16.65], [-12.57, 6.61, 17.2], [-15.36, 6.62, 17.21], [-13.97, 4.44, 18.32], [-11.19, 4.45, 18.33], [-11.1, 6.4, 18.59], [-15.25, 3.08, 18.59], [-11.19, 1.7, 18.85], [-13.97, 1.71, 18.85], [-15.36, 6.19, 19.96], [-12.57, 6.2, 19.97], [-15.34, 3.41, 20.53], [-12.59, 3.41, 20.54], [-11.26, 1.17, 21.73], [-13.97, 1.19, 21.62], [-13.85, 3.13, 21.92], [-12.53, 6.47, 21.95], [-13.98, 5.06, 22.23], [-11.25, 5.13, 22.26], [-12.6, 2.92, 23.31], [-15.25, 2.73, 23.38], [-12.69, 0.07, 23.83], [-15.25, 6.56, 24.54], [-14.13, 4.25, 25.35], [-10.82, 4.81, 25.24], [-10.64, 0.12, 25.45], [-15.43, 2.88, 25.37], [-10.82, 2.09, 25.66], [-14.02, 1.72, 25.9], [-16.09, 5.71, 26.87], [-15.75, 3.08, 27.24], [-11.07, 2.76, 47.15], [-11.07, 0.51, 45.76], [-8.99, 3.84, 45.81], [-11.07, 4.94, 44.29], [-9.0, 1.57, 44.27], [-11.07, 2.68, 42.78], [-8.99, 5.97, 42.78], [-8.99, 3.77, 41.01], [-11.07, 0.44, 41.01], [-8.99, 1.58, 39.25], [-11.07, 4.91, 39.25], [-8.99, 5.99, 37.74], [-11.07, 2.66, 37.74], [-8.99, 3.74, 36.24], [-11.07, 0.41, 36.24], [-11.07, 4.88, 34.48], [-8.99, 1.55, 34.48], [-11.06, 2.61, 32.74], [-8.99, 5.94, 32.73], [-11.07, 0.34, 31.19], [-8.99, 3.69, 31.17], [-11.1, 4.7, 29.8], [-9.02, 1.4, 29.74], [-11.19, 2.31, 27.94], [-15.22, 2.76, 47.15], [-15.22, 0.51, 45.76], [-13.14, 3.84, 45.81], [-15.22, 4.94, 44.29], [-13.15, 1.57, 44.27], [-15.22, 2.68, 42.78], [-13.14, 5.97, 42.78], [-13.14, 3.77, 41.01], [-15.22, 0.44, 41.01], [-13.14, 1.58, 39.25], [-15.22, 4.91, 39.25], [-13.14, 5.99, 37.74], [-15.22, 2.66, 37.74], [-13.14, 3.74, 36.24], [-15.22, 0.41, 36.24], [-15.22, 4.88, 34.48], [-13.14, 1.55, 34.48], [-15.2, 2.61, 32.79], [-13.15, 5.96, 32.75], [-15.22, 0.38, 31.15], [-13.16, 3.7, 31.21], [-15.24, 4.74, 29.83], [-13.13, 1.42, 29.79], [-13.81, 6.21, 26.37], [-2.77, 2.76, 47.15], [-2.77, 0.51, 45.76], [-0.69, 3.84, 45.81], [-2.77, 4.94, 44.29], [-0.7, 1.57, 44.27], [-2.77, 2.68, 42.78], [-0.69, 5.97, 42.78], [-0.69, 3.77, 41.01], [-2.77, 0.44, 41.01], [-0.69, 1.58, 39.25], [-2.77, 4.91, 39.25], [-0.69, 5.99, 37.74], [-2.77, 2.66, 37.74], [-0.69, 3.74, 36.24], [-2.77, 0.41, 36.24], [-2.77, 4.88, 34.48], [-0.69, 1.55, 34.48], [-2.78, 2.63, 32.78], [-0.68, 5.99, 32.77], [-2.76, 0.4, 31.18], [-0.65, 3.71, 31.31], [-2.7, 4.74, 29.9], [-0.7, 1.47, 29.8], [-1.42, 3.35, 27.71], [-6.92, 2.76, 47.15], [-6.92, 0.51, 45.76], [-4.84, 3.84, 45.81], [-6.92, 4.94, 44.29], [-4.85, 1.57, 44.27], [-6.92, 2.68, 42.78], [-4.84, 5.97, 42.78], [-4.84, 3.77, 41.01], [-6.92, 0.44, 41.01], [-4.84, 1.58, 39.25], [-6.92, 4.91, 39.25], [-4.84, 5.99, 37.74], [-6.92, 2.66, 37.74], [-4.84, 3.74, 36.24], [-6.92, 0.41, 36.24], [-6.92, 4.88, 34.48], [-4.84, 1.55, 34.48], [-6.93, 2.61, 32.72], [-4.86, 5.97, 32.73], [-6.93, 0.35, 31.13], [-4.85, 3.7, 31.18], [-6.92, 4.7, 29.76], [-4.84, 1.42, 29.79], [-7.13, 2.58, 27.63]], "largest_force_eV_per_A": 0.144}, "notes_on_the_results": {"warnings": ["Alone, the slab of PtF₄ has states deep in its gap, as a face that isn't fully reconstructed does. Its bare levels, the dipole and the work may therefore be far from a real surface's, and so may the line-up where the crystals hardly bond.", "NaYS₂'s bare levels, and so the dipole, are those of its partly filled plane, and may be far from a real surface's. So may the line-up, where the crystals hardly bond.", "The joined cell has next to no gap in r²SCAN, so the offsets depend on how the states there are filled.", "The joined cell has rearranged, moving an atom of F in PtF₄ by 2.1 Å and an atom of Na in NaYS₂ by 3.8 Å, and another search could end elsewhere.", "The crystals have begun to react or mix, and the values include that. These atoms have lost at least half of their shortest bonds to their own crystal, and are bonded to the other: 1 Na of NaYS₂ (from S to F)."]}, "run_times": ["structure search with the learned potential PET-MAD and D3 (276 atoms): 1,185 s on 16 vCPUs (AMD EPYC).", "r²SCAN+rVV10 potentials and edges of a bulk crystal in our DFT code, 2 runs (4 to 10 atoms): 6 to 12 s each on 16 vCPUs (AMD EPYC).", "HSE06 band edges of a bulk crystal in our DFT code, 2 runs (4 to 10 atoms): 6 to 19 s each on 16 vCPUs (AMD EPYC).", "r²SCAN+rVV10 relaxation of a slab in our DFT code (276 atoms): 2,695 s on 60 vCPUs (Intel Xeon).", "r²SCAN+rVV10 single point of a slab in our DFT code (276 atoms): 475 s on 60 vCPUs (Intel Xeon).", "r²SCAN+rVV10 relaxation of a slab in our DFT code, 2 runs (96 to 180 atoms): 157 to 2,028 s each on 16 vCPUs (Intel Xeon).", "r²SCAN+rVV10 single point of a slab in our DFT code, 2 runs (96 to 180 atoms): 66 to 151 s each on 16 vCPUs (AMD EPYC, Intel Xeon)."]}